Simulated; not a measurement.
{"reaction": "Hf(CH3O)3Cp + HOSiH2OSiH2OH → Hf(OSiH2OSiH2OH)(CH3O)2Cp + CH3OH", "site": "HOSiH2OSiH2OH stands for a pair of neighbouring silanols. The surface is silica.", "what": "Exchange. It breaks Hf–O and H–O, and makes Hf–O and H–O.", "abbreviations": {"Cp": "cyclopentadienyl, C5H5"}, "about": "In area-selective deposition, unwanted growth often starts at a few sites or flaws of the surface that should stay bare. This is one first reaction at such a site, of a precursor, a fragment of one, an inhibitor, a co-reactant or a by-product. The second reactant is a small molecule that stands for one site of a surface, and its other groups only cap the bonds that would go on into the solid. It's free in the gas, so it lacks the solid's stiffness, crowding and neighbouring sites, and a cap that bends round and binds can set a value or a trend. Each molecule is taken as a monomer, though some dimerise, as many of Al's do. The entropies and rates are those of two free molecules, so they don't give a chance of sticking to a surface. The reaction was listed by rule, so the same pair may react faster in another way, and its molecules may never have been made. A complex may be held by a cap, and needn't be the lowest. Formulas show which atoms were joined at the start, and no multiple bonds.", "method": {"program": "PySCF 2.15.1, in Gaussian basis sets with density fitting. Elements beyond Kr have scalar-relativistic core potentials, and lighter ones no relativity.", "search": "The learned potential OrbMol-v2 searched each molecule's shapes, conformers and spins. It sought the path from random guesses with the bonds half made, and by drawing the free molecules together, and followed each saddle down on both sides. Isomers of one complex are taken to interconvert freely.", "structures": "The lowest few forms of each molecule and the lowest path's saddles were relaxed in ωB97X-D3(BJ), in def2-TZVP with def2-SVP on C and H. So were that path's intermediates, and the reactants' complex and the deepest one where the potential binds them by over 34 kJ/mol, in one whole spin. That functional also gave the harmonic vibrations (by finite differences), the dipoles, the Mayer bond orders and the Hirshfeld charges, whose free atoms are spherical, spin-restricted Hartree–Fock ones.", "energies": "Single points on those structures in def2-TZVPD, with no counterpoise correction. ωB97M-V is the main method, and each molecule has the spin that is lowest in it. Open shells are unrestricted, and so is a singlet saddle, pair's complex or molecule with a partly filled d shell, where ωB97X-D3(BJ) finds that lower. Those states were tested for stability only in that functional, from which the others start. The d⁰ molecules of Cr, Ru and Os were tested too, unless a doubt says otherwise, but are taken as open shells only where all four functionals prefer that by 8 kJ/mol or more, since exact exchange favours it. Other singlet molecules are restricted and untested. r²SCAN has no exact exchange, and usually puts barriers too low. Spin–orbit coupling is left out, but for the levels of free O, OH and halogen atoms, which are from separate first-order PBE0 runs in our DFT code.", "thermal_terms": "Ideal gases at 1 bar, of rigid rotors with unscaled harmonic vibrations, each in one conformer. The entropy of modes under about 100 cm⁻¹ is damped by Grimme's formula. All the methods share these terms.", "rates": "Transition-state theory from the free reactants over each saddle, with Eckart's tunnelling. That is in series with their meeting, as hard spheres 5 Å across, and with the products' parting, by detailed balance with such a meeting (or for a single product, with its falling apart at kT/h). They're forward rates, in the limit of high pressure, with any complex in a steady state. An error of 10 kJ/mol changes one eightfold at 300 °C. The shared entropies' error can be tenfold too, and isn't in the spread."}, "known_errors": ["Against measurements on small molecules, ωB97M-V missed three of our five marks. Its reaction enthalpies are off by 7 kJ/mol on average (8%) in 27 cases with no transition metal, which passed, and by 20 (24%) in 14 with one, which missed. Its 16 rates of abstraction are off threefold on average, which passed. Its 12 other rates are off twentyfold, and their changes between like cases by 106%, which missed. The worst are its only two of transition metals: Ti(NMe2)4 with NH3 is ten million times too slow, for no known reason, and Fe(CO)4 with H2, which changes spin, 20,000 times too fast. Its 20 activation energies are off by 7 kJ/mol (42%), which missed. In that order CCSD(T), which lacks that Ti case, is off by 6%, 16%, elevenfold, eightfold and 21%. Four more cases have no calculated rate. Nearly all the rates are of silanes and germanes, and none is of Mo, W, Ru, Rh or Ir, nor of an exchange between centres, a silylation, an addition to an oxo or a transfer of O.", "In 47 random cases with a rate, most of them small, a separate search from other random starts gave one over ten times higher in 1 (2%), by 300,000 times, and over ten times lower in 2.", "DFT refines only the potential's lowest saddle for a stage, unless that fails. ", "No site's model was checked against a measurement on a surface. So a small difference between two sites may be chance."], "molecules": {"Hf(CH3O)3Cp": {"spin": "singlet", "reacting_bonds": ["Hf–O 1.94 Å, order 1.02"], "charges_e": ["Hf +0.73"], "dipole_D": 1.52, "symmetry_number": 1}, "HOSiH2OSiH2OH": {"spin": "singlet", "reacting_bonds": ["H–O 0.97 Å, order 0.93"], "dipole_D": 2.44, "symmetry_number": 1}, "Hf(OSiH2OSiH2OH)(CH3O)2Cp": {"spin": "singlet", "reacting_bonds": ["Hf–O 2.00 Å, order 0.86"], "charges_e": ["Hf +0.72"], "dipole_D": 2.19, "symmetry_number": 1}, "CH3OH": {"spin": "singlet", "reacting_bonds": ["H–O 0.96 Å, order 0.98"], "dipole_D": 1.78, "symmetry_number": 1}}, "reaction_enthalpy_at_298_K_kJ_mol": {"ωB97M-V": -47.6, "PW6B95-D3(BJ)": -45.7, "PBE0-D3(BJ)": -41.9, "r²SCAN-D4": -43.8, "range": "5.7 kJ/mol, 13% of their mean size", "signs": "agree"}, "of_which_zero_point_kJ_mol": 5.9, "reaction_entropy_at_298_K_J_mol_K": -63.7, "ωB97M-V_reaction_free_energy_at_1_bar_kJ_mol": {"100 °C": -24.6, "200 °C": -19.5, "300 °C": -14.4, "400 °C": -9.5}, "paths": [{"whole_spin": "singlet", "tries": 224, "path": "The lowest found. A lower one may exist.", "stages": [{"saddle_between": "the reactants' complex and the products' complex, by descents on the potential, whose saddle is like this one", "imaginary_mode_cm-1": "634i", "enthalpy_over_the_free_reactants_at_298_K_kJ_mol": {"ωB97M-V": -58.2, "PW6B95-D3(BJ)": -51.0, "PBE0-D3(BJ)": -59.1, "r²SCAN-D4": -64.0, "range": "13.0 kJ/mol, 22% of their mean size", "signs": "agree"}, "of_which_zero_point_kJ_mol": 0.4, "entropy_at_298_K_J_mol_K": -233.9, "parting": ["Hf–O 2.14 Å, order 0.63", "H–O 1.16 Å, order 0.51"], "forming": ["Hf–O 2.27 Å, order 0.45", "H–O 1.25 Å, order 0.41"], "charge_on_the_first_reactants_atoms_e": 0.17, "structure_Å": "Hf 0.00 0.00 0.00; C 3.08 0.22 0.40; H 3.44 1.04 -0.26; H 2.84 0.65 1.39; H 3.90 -0.51 0.51; O 1.95 -0.41 -0.16; C 0.07 2.12 2.46; H 1.04 2.50 2.81; H -0.54 1.87 3.35; H -0.44 2.94 1.93; O 0.23 1.01 1.64; C -1.60 -1.48 2.44; H -1.34 -0.58 3.02; H -1.00 -2.33 2.81; H -2.67 -1.72 2.61; O -1.37 -1.25 1.07; C -0.59 0.48 -2.40; H -0.41 -0.29 -3.15; C -1.78 0.66 -1.65; H -2.68 0.04 -1.70; C -1.59 1.77 -0.79; H -2.30 2.15 -0.06; C -0.27 2.27 -1.01; H 0.19 3.11 -0.49; C 0.34 1.48 -2.01; H 1.35 1.58 -2.40; O 2.54 -1.13 -2.68; H 2.37 -0.90 -1.73; Si 2.14 -2.63 -3.16; H 2.71 -3.66 -2.26; H 2.62 -2.79 -4.55; O 0.50 -2.85 -3.19; Si -0.68 -3.01 -2.08; H -1.94 -2.52 -2.69; H -0.82 -4.43 -1.68; O -0.32 -2.12 -0.75; H -0.97 -2.06 0.20"}], "lowest_complexes_found": [{"what": "the products' complex", "enthalpy_over_the_free_reactants_at_298_K_kJ_mol": {"ωB97M-V": -104.7, "PW6B95-D3(BJ)": -98.2, "PBE0-D3(BJ)": -88.3, "r²SCAN-D4": -96.8, "range": "16.4 kJ/mol, 17% of their mean size", "signs": "agree"}, "entropy_at_298_K_J_mol_K": -245.2, "parting": ["Hf–O 2.38 Å, order 0.31", "H–O 2.16 Å, order 0.00"], "forming": ["Hf–O 2.06 Å, order 0.72", "H–O 0.97 Å, order 0.93"], "other_bonds_between_the_two": ["Hf–O 2.42 Å, order 0.38"], "charge_on_the_first_reactants_atoms_e": 0.12}, {"what": "the reactants' complex", "enthalpy_over_the_free_reactants_at_298_K_kJ_mol": {"ωB97M-V": -76.2, "PW6B95-D3(BJ)": -72.9, "PBE0-D3(BJ)": -70.8, "r²SCAN-D4": -71.7, "range": "5.4 kJ/mol, 7% of their mean size", "signs": "agree"}, "entropy_at_298_K_J_mol_K": -219.2, "parting": ["Hf–O 1.95 Å, order 1.04", "H–O 0.97 Å, order 0.91"], "forming": ["Hf–O 2.24 Å, order 0.35", "H–O 3.03 Å, order 0.00"], "other_bonds_between_the_two": ["O–Si 1.89 Å, order 0.53"], "charge_on_the_first_reactants_atoms_e": 0.11}]}], "rates": {"°C": [100, 200, 300, 400], "log10_rate_constant_cm3_per_molecule_and_s": {"ωB97M-V": [-10.5, -12.0, -13.0, -13.7], "PW6B95-D3(BJ)": [-11.5, -12.8, -13.7, -14.2], "PBE0-D3(BJ)": [-10.4, -11.9, -12.9, -13.6], "r²SCAN-D4": [-10.0, -11.4, -12.5, -13.2], "range": [1.5, 1.4, 1.2, 1.0]}, "ωB97M-V_log10_chance_per_collision": [-0.9, -2.5, -3.5, -4.2], "ωB97M-V_limited_at_300_°C_by": "a saddle", "ωB97M-V_tunnelling_factor_at_the_highest_saddle": [1.0, 1.0, 1.0, 1.0]}, "doubts": ["Some of these results are doubtful; see the notes after them."], "notes_on_the_results": {"doubts": ["In the product the new group has bent back and binds the metal again (Hf–O 2.49 Å, order 0.28), which lowers its enthalpy and entropy. A surface may not allow that, unless it's by a neighbouring group of the site itself.", "The proton passes straight from the first OH. ", "Its highest saddle lies below the free reactants in electronic energy, where transition-state theory overstates the rate. No barrier was sought on the way into the complex before it."]}, "run_times": ["search over shapes, conformers and spins, with the learned potential OrbMol-v2, 2 runs (26 to 31 atoms): 138 to 225 s each on 16 vCPUs (AMD EPYC).", "ωB97X-D3(BJ) relaxations and vibrations, and single points in four functionals, in PySCF (26 atoms): 2,390 s on 16 vCPUs (AMD EPYC).", "search over shapes, conformers and spins, with the learned potential OrbMol-v2, 2 runs (6 to 11 atoms): 12 to 36 s each on 4 vCPUs (AMD EPYC, Intel Xeon).", "ωB97X-D3(BJ) relaxations and vibrations, and single points in four functionals, in PySCF (11 atoms): 267 s on 8 vCPUs (AMD EPYC).", "ωB97X-D3(BJ) relaxations and vibrations, and single points in four functionals, in PySCF (31 atoms): 5,170 s on 32 vCPUs (AMD EPYC).", "ωB97X-D3(BJ) relaxations and vibrations, and single points in four functionals, in PySCF (6 atoms): 31 s on 4 vCPUs (AMD EPYC).", "search for a reaction's path, with the learned potential OrbMol-v2, 2 runs (37 atoms): 1,136 to 1,273 s each on 16 vCPUs (Intel Xeon).", "ωB97X-D3(BJ) saddle search and vibrations, and single points in four functionals, in PySCF (37 atoms): 7,047 s on 32 vCPUs (AMD EPYC).", "ωB97X-D3(BJ) relaxation of a complex, its vibrations, and single points in four functionals, in PySCF, 2 runs (37 atoms): 8,550 to 9,780 s each on 32 vCPUs (AMD EPYC)."]}